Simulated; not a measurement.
{"series": "Local modes of N_i in cubic BN, by charge", "what_changes": "the charge", "about": "These values are gathered from the members' own records, and the series may have further members that aren't given here. A pair of members is compared in the methods that have both. The methods disagree on it if two put it in opposite orders, each by more than any stated margin, and it's otherwise too close to tell if one is within that margin. Signs are counted likewise. A percentage is null where the mean size is within the margin. Agreement between methods doesn't show that they're right.", "quantities": [{"quantity": "the harmonic wavenumber of the highest local vibrational mode of the defect's light atoms and their neighbours, in cm⁻¹", "methods_and_checks": ["Plane-wave PAW DFT in VASP, by finite displacements, in cells of 64 to 224 sites. Each method relaxes the defect itself, on one fixed lattice. A mode counts as local only outside the host's phonon bands, so a defect with none may still vibrate faster than one whose mode lies in a gap between them. Another method's value is for the mode that is highest in r²SCAN, though it may not be that method's own highest. It's r²SCAN's value times their ratio, which may be from a smaller cell or fewer k-points. A small v is a vacancy. For modes of heavier atoms, r²SCAN passed a check against 45 measured lines in semiconductors, with none in an oxide. It found no mode for one. Its harmonic values of the rest were 2.0% off on average and 9% at worst, and its changes between defects in one host were 8% off, with the right sign in 269 of the 270 that were over 3%. HSE06 was about 2% off, and PBEsol and RPBE 3 to 4% too low."], "members": [{"member": "-1", "note": "In r²SCAN it lies 27% above the host's phonon bands. The light atom with the largest share is N (48%), which is nearest to N at 1.31 Å and B at 1.39 Å.", "r²SCAN": 1668.0, "HSE06": 1701.0, "PBEsol": 1649.0, "RPBE": 1647.0}, {"member": "0", "note": "In r²SCAN it lies 30% above the host's phonon bands. The light atom with the largest share is N (49%), which is nearest to N at 1.27 Å and B at 1.43 Å. It probably has at least one mode outside the host's bands that wasn't calculated, and so isn't listed.", "r²SCAN": 1712.0, "HSE06": 1763.0, "PBEsol": 1686.0, "RPBE": 1683.0}, {"member": "+1", "note": "In r²SCAN it lies 29% above the host's phonon bands. The light atom with the largest share is N (49%), which is nearest to N at 1.24 Å and B at 1.48 Å.", "r²SCAN": 1692.0, "HSE06": 1729.0, "PBEsol": 1677.0, "RPBE": 1669.0}], "agreement": {"margin": 10.0, "all methods": {"on_each_member's_sign": {"agree": 3, "disagree": 0}, "on_each_pair's_order": {"agree": 2, "disagree": 0, "too_close_to_tell": 1}}, "HSE06 against r²SCAN": {"on_each_member's_sign": {"agree": 3, "disagree": 0}, "on_each_pair's_order": {"agree": 3, "disagree": 0}, "mean_difference": 40.3, "mean_absolute_difference_as_percent_of_the_mean_size": 2.4, "mean_absolute_difference_in_changes_between_members_as_percent_of_their_mean_size": 40.9}, "PBEsol against r²SCAN": {"on_each_member's_sign": {"agree": 3, "disagree": 0}, "on_each_pair's_order": {"agree": 2, "disagree": 0, "too_close_to_tell": 1}, "mean_difference": -20.0, "mean_absolute_difference_as_percent_of_the_mean_size": 1.2, "mean_absolute_difference_in_changes_between_members_as_percent_of_their_mean_size": 25.0}, "RPBE against r²SCAN": {"on_each_member's_sign": {"agree": 3, "disagree": 0}, "on_each_pair's_order": {"agree": 3, "disagree": 0}, "mean_difference": -24.3, "mean_absolute_difference_as_percent_of_the_mean_size": 1.4, "mean_absolute_difference_in_changes_between_members_as_percent_of_their_mean_size": 18.2}}}]}